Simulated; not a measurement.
{"formula": "Hf2Cu7", "space_group": "C2/m", "property": "Bader charges", "method": {"name": "r²SCAN, with Bader's analysis of the density", "program": "our DFT code", "known_error": "In our tests on over 100 crystals, our DFT code's and VASP's mean charges of an element differed by 0.01 e in the median, and by about 0.3 e at most, in perchlorates, where our DFT code's match a calculation with all the electrons."}, "notes": ["Sites are numbered by element in the order of the structure's list, and are given only where an element's atoms differ by 0.05 e or more.", "A Bader charge is not an oxidation state: in a salt it's usually smaller, and in an alloy it also counts how the atoms share the space.", "Our own script averages the atoms' charges, and gives any maximum of the density on a bond between two like atoms of a non-metal or metalloid to those atoms.", "Electrons between the atoms, as in an electride, count as an atom's unless the density has a maximum there.", "The values leave out spin–orbit coupling."], "structure": {"cell": {"a": 4.736, "b": 8.302, "c": 6.462, "beta": 106.84}, "sites": [["Hf", "4i", 0.3929, 0, 0.7342], ["Cu", "2a", 0, 0, 0], ["Cu", "4e", 0.25, 0.25, 0], ["Cu", "8j", 0.1372, 0.1618, 0.3493]], "relaxed_in": "r²SCAN", "starting_structure": "a guess, made by putting other elements into another crystal's structure, and relaxing or resizing it with learned potentials"}, "values": {"mean_charges_e": {"Hf": 1.61, "Cu": -0.46}, "charges_of_unlike_sites_e": {"Cu1": -0.42, "Cu2": -0.44, "Cu3": -0.48}, "mean_basin_volumes_Å3": {"Hf": 13.8, "Cu": 13.4}}, "ground_state": {"method": "r²SCAN", "program": "our DFT code", "energy_above_hull_meV_per_atom": 0, "magnetic_order": "none"}, "run_times": {"this_property": ["Our DFT code, r²SCAN single point with Bader charges (9 atoms, 756 k-points): 29 s on 16 vCPUs (AMD EPYC)."]}}